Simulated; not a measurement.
{"formula": "Na3Lu(CO3)3", "space_group": "Ama2", "property": "orbital make-up of the electronic states", "method": {"name": "r²SCAN, with Löwdin's projections of the states", "program": "our DFT code", "known_error": "In our tests on 61 crystals, our DFT code and VASP agreed within 0.05 eV on a centre and 1 point on a share nine times in ten, but another choice of orbitals often changes a share by 10 to 60% of itself, and typically moves a centre by 0.1 eV, or by 0.3 for an early metal's d and 0.7 for a metal's p."}, "notes": ["Our DFT code projects the states on free atoms' orbitals, made orthogonal by Löwdin's method, and our own script averages over energy, so counts and shares are approximate.", "A shell's centre is the mean energy of the middle 80% of its filled states, over all its element's atoms, and its marks are the means around their 10% and 90% points. Its count includes its share of the bonds, so a formally empty shell has one too.", "What a shell has below the lowest energy that is counted, as in the 2s bands of N, O and F, is left out, so its count can be short.", "Energies are from the valence-band top, and states are counted down to −12 eV. A shell may have gaps between its marks, so its centre is a mean and needn't be a level. Weight in a distant band can pull a mark far out, and the centre too.", "The shares of the highest filled and the lowest empty state are means over any states that are degenerate with them. Those within 0.3 eV can differ, since a flatter band nearby can outweigh that state.", "The d shell of Lu is wide enough to take in part of the neighbours' states, so its weight in the filled states can be too high.", "r²SCAN puts Lu's filled 4f levels too high, so their centre is too shallow, and their share of the highest filled states can be too high.", "These states are calculated without spin–orbit coupling, which would split Lu 4f.", "The remaining notes are on the crystal's structure and ground state.", "The gap in r²SCAN is typically 20 to 30% too narrow, by our tests."], "caution": "Some of these results are doubtful; see the notes after them.", "values": {"filled_shells": {"Lu 5d": {"electrons_per_atom": 1.2, "centre_eV": -3.89, "lower_mark_eV": -7.3, "upper_mark_eV": -0.7}, "Lu 4f": {"electrons_per_atom": 14.0, "centre_eV": -2.35, "lower_mark_eV": -2.5, "upper_mark_eV": -1.9}, "C 2p": {"electrons_per_atom": 1.4, "centre_eV": -5.87, "lower_mark_eV": -6.5, "upper_mark_eV": -5.2}, "O 2p": {"electrons_per_atom": 4.8, "centre_eV": -3.05, "lower_mark_eV": -7.0, "upper_mark_eV": -0.6}}, "shares_within_0.3_eV_of_the_valence_band_top_percent": {"O 2p": 95, "Lu 4f": 3, "Lu 5d": 2, "the rest": 1}, "shares_within_0.3_eV_of_the_conduction_band_bottom_percent": {"C 2p": 7, "Lu 5d": 6, "O 2p": 4, "the rest": 82}, "shares_of_the_highest_filled_state_percent": {"O 2p": 96, "Lu 4f": 2, "Lu 5d": 1, "the rest": 1}, "shares_of_the_lowest_empty_state_percent": {"Lu 5d": 4, "C 2p": 1, "O 2p": 1, "the rest": 95}}, "structure": {"cell": {"a": 9.78, "b": 10.816, "c": 6.956}, "sites": [["Na", "4a", 0, 0, 0], ["Na", "4b", 0.25, 0.0196, 0.3129], ["Na", "4b", 0.25, 0.298, 0.4268], ["Lu", "4b", 0.25, 0.2277, 0.9253], ["C", "4b", 0.25, 0.0137, 0.7012], ["C", "8c", 0.0018, 0.2907, 0.7532], ["O", "4b", 0.25, 0.0138, 0.8895], ["O", "4b", 0.25, 0.1199, 0.6192], ["O", "4b", 0.25, 0.4125, 0.1073], ["O", "8c", 0.0149, 0.1876, 0.8398], ["O", "8c", 0.1103, 0.358, 0.734], ["O", "8c", 0.1144, 0.1712, 0.1916]], "relaxed_in": "r²SCAN", "starting_structure": "a guess, made by putting other elements into another crystal's structure, and relaxing or resizing it with learned potentials"}, "ground_state": {"method": "r²SCAN", "program": "our DFT code", "energy_above_hull_meV_per_atom": 0, "magnetic_order": "none"}, "notes_on_the_results": {"notes": ["The rest of the states lies in shells that aren't named, such as most elements' outer s, or in no orbital, as between the atoms. At the conduction-band bottom it is so large that the named shells are a poor description. Most metals' empty p shells aren't projected on, so their neighbours' counts and shares take in part of that weight."]}, "run_times": {"this_property": ["Our DFT code, r²SCAN single point with density of states (32 atoms, 75 k-points, 600-point k-mesh for the density of states): 2.8 min on 16 vCPUs (Intel Xeon)."]}}